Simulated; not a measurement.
{"formula": "FrKTe", "space_group": "Pnma", "property": "orbital make-up of the electronic states", "method": {"name": "r²SCAN+rVV10, with Löwdin's projections of the states", "program": "our DFT code", "known_error": "In our tests on 61 crystals, our DFT code and VASP agreed within 0.05 eV on a centre and 1 point on a share nine times in ten, but another choice of orbitals often changes a share by 10 to 60% of itself, and typically moves a centre by 0.1 eV, or by 0.3 for an early metal's d and 0.7 for a metal's p."}, "notes": ["Our DFT code projects the states on free atoms' orbitals, made orthogonal by Löwdin's method, and our own script averages over energy, so counts and shares are approximate.", "A shell's centre is the mean energy of the middle 80% of its filled states, over all its element's atoms, and its marks are the means around their 10% and 90% points. Its count includes its share of the bonds, so a formally empty shell has one too.", "Energies are from the valence-band top, and states are counted down to −17 eV. A shell may have gaps between its marks, so its centre is a mean and needn't be a level. Weight in a distant band can pull a mark far out, and the centre too.", "The shares of the highest filled and the lowest empty state are means over any states that are degenerate with them. Those within 0.3 eV can differ, since a flatter band nearby can outweigh that state.", "These states are calculated without spin–orbit coupling, which would split Te 5p.", "The remaining notes are on the crystal's structure and ground state.", "Nearly all the compounds of Fr from which the hull is built are copies of like elements' compounds, so a missing competing phase is likelier than usual.", "The gap in r²SCAN+rVV10 is typically 20 to 30% too narrow, by our tests.", "With spin–orbit coupling a gap in r²SCAN+rVV10 is usually too narrow, so it needn't be nearer the real one than the gap without."], "caution": "Some of these results are doubtful; see the notes after them.", "values": {"filled_shells": {"K 3p": {"electrons_per_atom": 6.0, "centre_eV": -13.64, "lower_mark_eV": -13.7, "upper_mark_eV": -13.6}, "Te 5s": {"electrons_per_atom": 1.8, "centre_eV": -8.95, "lower_mark_eV": -9.0, "upper_mark_eV": -8.1}, "Te 5p": {"electrons_per_atom": 5.3, "centre_eV": -0.34, "lower_mark_eV": -0.8, "upper_mark_eV": -0.1}}, "shares_within_0.3_eV_of_the_valence_band_top_percent": {"Te 5p": 94, "the rest": 6}, "shares_within_0.3_eV_of_the_conduction_band_bottom_percent": {"Te 5s": 20, "Te 5p": 5, "the rest": 75}, "shares_of_the_highest_filled_state_percent": {"Te 5p": 96, "the rest": 4}, "shares_of_the_lowest_empty_state_percent": {"Te 5s": 22, "the rest": 78}}, "structure": {"cell": {"a": 9.409, "b": 5.758, "c": 10.163}, "sites": [["Fr", "4c", 0.0085, 0.25, 0.1907], ["K", "4c", 0.1513, 0.25, 0.5792], ["Te", "4c", 0.2798, 0.25, 0.9002]], "relaxed_in": "r²SCAN+rVV10", "starting_structure": "a guess, made by putting other elements into another crystal's structure, with its cell estimated from like compounds, by learned potentials and a fit to DFT's volumes"}, "ground_state": {"method": "r²SCAN+rVV10", "program": "our DFT code", "energy_above_hull_meV_per_atom": 0, "magnetic_order": "none"}, "notes_on_the_results": {"notes": ["The highest energy at which K 3p holds most of the states is −13.55 eV, and the next band begins 4.45 eV above that.", "The rest of the states lies in shells that aren't named, such as most elements' outer s, or in no orbital, as between the atoms. At the conduction-band bottom it is so large that the named shells are a poor description. Most metals' empty p shells aren't projected on, so their neighbours' counts and shares take in part of that weight."]}, "run_times": {"this_property": ["Our DFT code, r²SCAN+rVV10 single point with density of states (12 atoms, 45 k-points, 360-point k-mesh for the density of states): 64 s on 16 vCPUs (Intel Xeon)."]}}